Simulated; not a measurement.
{"material": "I-42d ZnGeP₂(110) on Pnma YScO₃(100)", "family": "junctions of semiconductors and insulators", "design": {"substrate": "YScO3", "film": "ZnGeP2", "fit": 1}, "method": "One abrupt interface between two stoichiometric slabs in vacuum, at 0 K, with the film strained to the substrate. Indices are on the axes of each space group's standard setting. Each crystal was relaxed beforehand in r²SCAN+rVV10 in VASP. The learned potential PET-MAD ranked its faces and endings, and with D3 chose the arrangement, and but for magnetic metals and some other magnets set the film's thinning and inner displacements and each slab's far face, which DFT holds as they are. r²SCAN+rVV10 in our DFT code (PAW, 480 eV, dipole correction) relaxed up to 6 Å on each side of the interface, and the same atoms of each slab alone, for up to three pairs of endings. The values are those of the pair with the highest work of separation less the cost of its two cuts, which is the potential's less what the bare slabs gain in DFT. Band edges are those of the unstrained bulk crystals in HSE06, plus any spin–orbit shift from r²SCAN in VASP, lined up by the atoms' potentials in each slab's middle, and followed to the interface along any field there.", "check_against_measurements": {"summary": "The valence offsets were compared with published measurements on 103 pairs, whatever face was measured, and the conduction offsets on 40, many of them derived from measured gaps. They were 0.91 and 0.93 eV off (root mean square). Half of the valence offsets were within 0.38 eV, but 19 missed by over 1 eV, and the worst by 3.9 eV. Sorted afterwards, those with a face that is said to be made neutral by a partly filled plane, or with a warning of a field, did no better than predicting no change, and those with a gap of over 6 eV were about 1.2 eV off. The work and the dipole are unchecked. About a fifth of the library was added after this comparison: most of its magnets, ordered alloys and semimetals, every crystal of over 24 atoms, and those with Pr, Nd or a noble gas.", "properties": {"valence offset": {"bar": "missed, with a mean error in a change of 0.92 eV, against a bar of 0.35 and 1.76 for predicting no change", "least_change_taken_as_resolved": "0.95 eV"}, "conduction offset": {"bar": "missed, with a mean error in a change of 0.70 eV, against a bar of 0.35 and 1.42 for predicting no change", "least_change_taken_as_resolved": "0.95 eV"}}}, "known_limit": "Our DFT code often warns that a k-mesh, which is shifted off Γ, lacks the crystal's symmetry. For 107 bulk crystals with that warning, the HSE06 gaps were within 0.1 eV of VASP's. Its effect on the slabs is untested.", "warnings": ["Nothing tests how far the two crystals would react in time, or whether this interface could be grown. Other faces, endings or oxygen contents can give very different values."], "substrate": {"formula": "YScO3", "space_group": "Pnma", "lattice_lengths_A": [5.715, 7.888, 5.417], "face": "(100)", "cells_in_the_ending": 1, "outer_planes_before_relaxing": "O₂, YO at 0.8 Å, Sc₂ at 1.1 Å, YO at 1.4 Å", "on_the_relaxed_bare_face": "each element's outermost atom lies at a depth of 0.0 Å for O, 0.7 Å for Y and 0.9 Å for Sc", "hse06_gap_eV": 6.3, "r2scan_rvv10_gap_without_spin_orbit_coupling_eV": 5.03, "spin_orbit_coupling_included": true, "bare_ionisation_energy_eV": 7.09, "bare_electron_affinity_eV": 0.79}, "film": {"formula": "ZnGeP2", "space_group": "I-42d", "lattice_lengths_A": [5.432, 5.432, 10.681], "face": "(110)", "cells_in_the_ending": 1, "outer_planes_before_relaxing": "ZnGeP₂, ZnGeP₂ at 1.9 Å", "on_the_relaxed_bare_face": "each element's outermost atom lies at a depth of 0.0 Å for P, 0.7 Å for Zn and 0.7 Å for Ge", "note": "The lattice lengths are the unstrained crystal's, and the bare levels the strained film's.", "hse06_gap_eV": 1.87, "r2scan_rvv10_gap_without_spin_orbit_coupling_eV": 1.39, "spin_orbit_coupling_included": true, "bare_ionisation_energy_eV": 5.74, "bare_electron_affinity_eV": 3.87}, "fit": "2 cells of ZnGeP₂(110) on 2 of YScO₃(100), with [1-10] along [010], in 85.5 Å² and 236 atoms; the film is strained by +2.7% and +1.4% in the plane and −0.8% along its normal", "values": {"valence_offset_eV": 2.82, "conduction_offset_eV": -1.61, "work_of_separation_J_per_m2": 1.32, "shortest_distance_across_A": 1.86, "interface_dipole_eV": 1.47, "alignment": "straddling (type I), with the lower conduction edge in ZnGeP₂ and the higher valence edge in ZnGeP₂"}, "standard_errors": {}, "definitions": {"valence_offset_eV": "The film's valence edge less the substrate's.", "conduction_offset_eV": "The film's conduction edge less the substrate's.", "work_of_separation_J_per_m2": "The energy to part the interface into two relaxed slabs, with the film still strained.", "shortest_distance_across_A": "The shortest distance between an atom of the substrate and one of the film.", "interface_dipole_eV": "How far joining raises the film's levels against the substrate's, from where a common vacuum level puts them."}, "search": ["the learned potential PET-MAD, with D3's dispersion, relaxed 32 placings, and has a work of separation of 1.40 J/m² for this one", "YScO₃ ends, before relaxing and in one cell of its face, in O₂, YO at 0.8 Å, Sc₂ at 1.1 Å, YO at 1.4 Å", "ZnGeP₂ ends, before relaxing and in one cell of its face, in ZnGeP₂, ZnGeP₂ at 1.9 Å"], "other_endings": [], "bonding": "shortest distance across 1.86 Å (Ge–O, the film's atom first); contacts within 1.17 times their covalent radii and 0.7 Å of both atoms' shortest: Ge–O 2.3 per nm² at 1.86 Å, Zn–O 2.3 per nm² at 2.01–2.03 Å, P–Y 4.7 per nm² at 2.77–3.39 Å, P–Sc 1.2 per nm² at 3.21 Å", "structure": {"cell_A": [[0.0, 7.888, 0.0], [-10.834, 0.0, 0.0], [0.0, 0.0, 56.0]], "symbols": "O O Y O Sc Sc O Y O O O O Y O Sc Sc O Y O O O O Y O Sc Sc O Y O O O O Y O Sc Sc O Y O O O O Y O Sc Sc O Y O O O O Y O Sc Sc O Y O O O O Y O Sc Sc O Y O O O O Y O Sc Sc O Y O O O O Y O Sc Sc O Y O O O O Y O Sc Sc O Y O O O O Y O Sc Sc O Y O O O O Y O Sc Sc O Y O O O O Y O Sc Sc O Y O O O O Y O Sc Sc O Y O O P Zn Ge P P Zn Ge P P Zn Ge P P Zn Ge P P Zn Ge P P Zn Ge P P Zn Ge P P Zn Ge P P Zn Ge P P Zn Ge P P Zn Ge P P Zn Ge P P Zn Ge P P Zn Ge P P Zn Ge P P Zn Ge P P Zn Ge P P Zn Ge P P Zn Ge P P Zn Ge P P Zn Ge P P Zn Ge P P Zn Ge P P Zn Ge P", "substrate_atoms": 140, "positions_from_the_learned_potential_A": [[-1.98, 3.81, 7.12], [-1.98, 0.14, 7.12], [-2.62, 5.92, 7.8], [-4.84, 1.97, 7.57], [-5.59, 0.12, 7.98], [-5.59, 3.83, 7.98], [-0.51, 5.92, 8.13], [-2.76, 1.98, 8.13], [-3.84, 4.49, 9.08], [-3.84, 7.35, 9.08], [-1.02, 3.44, 9.72], [-1.02, 0.51, 9.73], [-5.27, 5.92, 10.39], [-3.43, 1.97, 10.4], [-2.74, 0.02, 10.76], [-2.74, 3.92, 10.76], [-2.03, 5.92, 11.01], [-0.11, 1.97, 11.15], [-4.37, 4.48, 11.91], [-4.37, 7.35, 11.91], [-1.68, 3.41, 12.52], [-1.68, 0.53, 12.52], [-2.81, 5.92, 13.26], [-4.71, 1.97, 13.29], [-5.42, 0.0, 13.62], [-5.42, 3.94, 13.62], [-0.7, 5.92, 13.95], [-2.61, 1.97, 13.98], [-3.73, 4.48, 14.72], [-3.73, 7.36, 14.72], [-1.03, 3.41, 15.38], [-1.03, 0.53, 15.38], [-5.31, 5.92, 16.11], [-3.41, 1.97, 16.15], [-2.71, 0.0, 16.48], [-2.71, 3.94, 16.48], [-2.01, 5.92, 16.8], [-0.1, 1.97, 16.84], [-4.39, 4.48, 17.58], [-4.39, 7.36, 17.58], [-1.68, 3.41, 18.23], [-1.68, 0.53, 18.23], [-2.81, 5.92, 18.97], [-4.71, 1.97, 19.01], [-5.42, 0.0, 19.34], [-5.42, 3.94, 19.34], [-0.7, 5.92, 19.66], [-2.61, 1.97, 19.7], [-3.73, 4.48, 20.44], [-3.73, 7.36, 20.44], [-1.02, 3.46, 21.1], [-1.03, 0.57, 21.07], [-5.31, 5.94, 21.86], [-3.38, 1.99, 21.9], [-2.69, 7.88, 22.15], [-2.7, 3.96, 22.16], [-2.07, 5.93, 22.46], [-0.11, 2.01, 22.55], [-4.32, 4.5, 23.34], [-4.41, 7.48, 23.24], [-1.66, 3.44, 23.95], [-1.6, 0.51, 23.88], [-2.71, 5.91, 24.7], [-4.85, 2.0, 24.67], [-5.39, 7.84, 25.03], [-5.36, 4.03, 24.98], [-0.54, 5.92, 24.78], [-2.78, 1.9, 25.14], [-3.58, 4.06, 26.09], [-3.55, 7.66, 25.87], [-7.4, 3.81, 7.12], [-7.4, 0.14, 7.12], [-8.04, 5.92, 7.8], [-10.26, 1.97, 7.57], [-0.17, 0.12, 7.98], [-0.17, 3.83, 7.98], [-5.92, 5.92, 8.13], [-8.18, 1.98, 8.13], [-9.26, 4.49, 9.08], [-9.26, 7.35, 9.08], [-6.43, 3.44, 9.72], [-6.43, 0.51, 9.73], [-10.69, 5.92, 10.39], [-8.84, 1.97, 10.4], [-8.16, 0.02, 10.76], [-8.16, 3.92, 10.76], [-7.45, 5.92, 11.01], [-5.53, 1.97, 11.15], [-9.79, 4.48, 11.91], [-9.79, 7.35, 11.91], [-7.1, 3.41, 12.52], [-7.1, 0.53, 12.52], [-8.23, 5.92, 13.26], [-10.13, 1.97, 13.29], [0.0, 0.0, 13.62], [0.0, 3.94, 13.62], [-6.12, 5.92, 13.95], [-8.02, 1.97, 13.98], [-9.15, 4.48, 14.72], [-9.15, 7.36, 14.72], [-6.44, 3.41, 15.38], [-6.44, 0.53, 15.38], [-10.73, 5.92, 16.11], [-8.83, 1.97, 16.15], [-8.13, 0.0, 16.48], [-8.13, 3.94, 16.48], [-7.42, 5.92, 16.8], [-5.52, 1.97, 16.84], [-9.81, 4.48, 17.58], [-9.81, 7.36, 17.58], [-7.1, 3.41, 18.23], [-7.1, 0.53, 18.23], [-8.23, 5.92, 18.97], [-10.13, 1.97, 19.01], [0.0, 0.0, 19.34], [0.0, 3.94, 19.34], [-6.12, 5.92, 19.66], [-8.02, 1.97, 19.7], [-9.15, 4.48, 20.44], [-9.15, 7.36, 20.44], [-6.44, 3.38, 21.07], [-6.45, 0.51, 21.06], [-10.76, 5.88, 21.9], [-8.8, 1.97, 21.91], [-8.11, 7.87, 22.14], [-8.11, 3.95, 22.12], [-7.46, 5.91, 22.45], [-5.53, 1.93, 22.52], [-9.78, 4.36, 23.27], [-9.73, 7.39, 23.3], [-7.02, 3.46, 23.89], [-7.05, 0.54, 23.89], [-8.17, 5.85, 24.64], [-10.3, 1.95, 24.72], [-10.76, 7.8, 24.96], [-10.8, 4.02, 25.08], [-6.03, 5.93, 24.94], [-8.19, 2.02, 25.08], [-8.94, 4.12, 25.9], [-8.96, 7.58, 26.04], [-9.53, 7.7, 48.88], [-5.22, 5.7, 48.22], [-10.61, 5.89, 48.18], [-4.12, 7.82, 48.66], [-6.98, 1.83, 46.72], [-8.34, 7.74, 46.78], [-8.26, 3.81, 46.71], [-6.96, 5.78, 46.66], [-4.23, 7.74, 44.79], [-0.16, 5.77, 44.77], [-5.57, 5.79, 44.78], [-9.66, 7.77, 44.78], [-6.96, 5.8, 42.89], [-8.29, 3.81, 42.88], [-8.29, 7.75, 42.87], [-6.96, 1.81, 42.86], [-9.67, 7.73, 40.99], [-5.58, 5.78, 40.97], [-0.16, 5.78, 40.97], [-4.25, 7.77, 40.95], [-6.96, 1.85, 39.08], [-8.29, 7.75, 39.07], [-8.29, 3.8, 39.06], [-6.96, 5.76, 39.05], [-4.25, 7.73, 37.18], [-0.16, 5.78, 37.16], [-5.58, 5.78, 37.16], [-9.67, 7.77, 37.14], [-6.96, 5.8, 35.27], [-8.29, 3.81, 35.26], [-8.29, 7.75, 35.25], [-6.96, 1.81, 35.24], [-9.67, 7.73, 33.37], [-5.58, 5.78, 33.35], [-0.16, 5.78, 33.35], [-4.25, 7.77, 33.33], [-6.95, 1.86, 31.45], [-8.31, 7.77, 31.42], [-8.28, 3.8, 31.44], [-6.98, 5.78, 31.5], [-4.23, 7.74, 29.56], [-5.6, 1.83, 29.48], [-5.58, 5.81, 29.65], [-9.7, 7.77, 29.49], [-6.84, 5.81, 27.76], [-8.16, 3.83, 27.74], [-8.18, 7.73, 27.72], [-6.84, 1.73, 27.47], [-4.11, 3.76, 48.88], [-10.64, 1.76, 48.22], [-5.19, 1.94, 48.18], [-9.54, 3.88, 48.66], [-1.56, 5.78, 46.72], [-2.92, 3.8, 46.78], [-2.85, 7.76, 46.71], [-1.54, 1.84, 46.66], [-9.64, 3.79, 44.79], [-5.58, 1.83, 44.77], [-0.16, 1.85, 44.78], [-4.24, 3.83, 44.78], [-1.54, 1.85, 42.89], [-2.87, 7.75, 42.88], [-2.87, 3.8, 42.87], [-1.54, 5.76, 42.86], [-4.25, 3.78, 40.99], [-0.16, 1.83, 40.97], [-5.58, 1.83, 40.97], [-9.67, 3.83, 40.95], [-1.54, 5.8, 39.08], [-2.87, 3.81, 39.07], [-2.87, 7.75, 39.06], [-1.54, 1.81, 39.05], [-9.67, 3.78, 37.18], [-5.58, 1.83, 37.16], [-0.16, 1.83, 37.16], [-4.25, 3.83, 37.14], [-1.54, 1.85, 35.27], [-2.87, 7.75, 35.26], [-2.87, 3.8, 35.25], [-1.54, 5.76, 35.24], [-4.25, 3.78, 33.37], [-0.16, 1.83, 33.35], [-5.58, 1.83, 33.35], [-9.67, 3.83, 33.33], [-1.54, 5.8, 31.47], [-2.88, 3.81, 31.43], [-2.86, 7.77, 31.44], [-1.53, 1.83, 31.42], [-9.65, 3.8, 29.55], [-0.18, 5.78, 29.56], [-0.15, 1.85, 29.53], [-4.31, 3.83, 29.54], [-1.54, 1.95, 27.64], [-2.76, 7.59, 27.72], [-2.81, 4.01, 27.78], [-1.33, 5.69, 27.58]], "relaxed_positions_A": [[-1.98, 3.81, 7.12], [-1.98, 0.14, 7.12], [-2.62, 5.92, 7.8], [-4.84, 1.97, 7.57], [-5.59, 0.12, 7.98], [-5.59, 3.83, 7.98], [-0.51, 5.92, 8.13], [-2.76, 1.98, 8.13], [-3.84, 4.49, 9.08], [-3.84, 7.35, 9.08], [-1.02, 3.44, 9.72], [-1.02, 0.51, 9.73], [-5.27, 5.92, 10.39], [-3.43, 1.97, 10.4], [-2.74, 0.02, 10.76], [-2.74, 3.92, 10.76], [-2.03, 5.92, 11.01], [-0.11, 1.97, 11.15], [-4.37, 4.48, 11.91], [-4.37, 7.35, 11.91], [-1.68, 3.41, 12.52], [-1.68, 0.53, 12.52], [-2.81, 5.92, 13.26], [-4.71, 1.97, 13.29], [-5.42, 0.0, 13.62], [-5.42, 3.94, 13.62], [-0.7, 5.92, 13.95], [-2.61, 1.97, 13.98], [-3.73, 4.48, 14.72], [-3.73, 7.36, 14.72], [-1.03, 3.41, 15.38], [-1.03, 0.53, 15.38], [-5.31, 5.92, 16.11], [-3.41, 1.97, 16.15], [-2.71, 0.0, 16.48], [-2.71, 3.94, 16.48], [-2.01, 5.92, 16.8], [-0.1, 1.97, 16.84], [-4.39, 4.48, 17.58], [-4.39, 7.36, 17.58], [-1.68, 3.41, 18.23], [-1.68, 0.53, 18.23], [-2.81, 5.92, 18.97], [-4.71, 1.97, 19.01], [-5.42, 0.0, 19.34], [-5.42, 3.94, 19.34], [-0.7, 5.92, 19.66], [-2.61, 1.97, 19.7], [-3.73, 4.48, 20.44], [-3.73, 7.36, 20.44], [-1.02, 3.46, 21.1], [-1.03, 0.58, 21.06], [-5.32, 5.95, 21.88], [-3.38, 1.99, 21.91], [-2.69, 7.89, 22.15], [-2.7, 3.96, 22.17], [-2.09, 5.93, 22.45], [-0.11, 2.02, 22.56], [-4.31, 4.5, 23.34], [-4.4, 7.49, 23.24], [-1.66, 3.44, 23.95], [-1.61, 0.5, 23.89], [-2.71, 5.91, 24.69], [-4.86, 2.0, 24.67], [-5.41, 7.84, 25.05], [-5.37, 4.03, 24.99], [-0.53, 5.92, 24.73], [-2.79, 1.9, 25.13], [-3.59, 4.05, 26.09], [-3.55, 7.66, 25.87], [-7.4, 3.81, 7.12], [-7.4, 0.14, 7.12], [-8.04, 5.92, 7.8], [-10.26, 1.97, 7.57], [-0.17, 0.12, 7.98], [-0.17, 3.83, 7.98], [-5.92, 5.92, 8.13], [-8.18, 1.98, 8.13], [-9.26, 4.49, 9.08], [-9.26, 7.35, 9.08], [-6.43, 3.44, 9.72], [-6.43, 0.51, 9.73], [-10.69, 5.92, 10.39], [-8.84, 1.97, 10.4], [-8.16, 0.02, 10.76], [-8.16, 3.92, 10.76], [-7.45, 5.92, 11.01], [-5.53, 1.97, 11.15], [-9.79, 4.48, 11.91], [-9.79, 7.35, 11.91], [-7.1, 3.41, 12.52], [-7.1, 0.53, 12.52], [-8.23, 5.92, 13.26], [-10.13, 1.97, 13.29], [0.0, 0.0, 13.62], [0.0, 3.94, 13.62], [-6.12, 5.92, 13.95], [-8.02, 1.97, 13.98], [-9.15, 4.48, 14.72], [-9.15, 7.36, 14.72], [-6.44, 3.41, 15.38], [-6.44, 0.53, 15.38], [-10.73, 5.92, 16.11], [-8.83, 1.97, 16.15], [-8.13, 0.0, 16.48], [-8.13, 3.94, 16.48], [-7.42, 5.92, 16.8], [-5.52, 1.97, 16.84], [-9.81, 4.48, 17.58], [-9.81, 7.36, 17.58], [-7.1, 3.41, 18.23], [-7.1, 0.53, 18.23], [-8.23, 5.92, 18.97], [-10.13, 1.97, 19.01], [0.0, 0.0, 19.34], [0.0, 3.94, 19.34], [-6.12, 5.92, 19.66], [-8.02, 1.97, 19.7], [-9.15, 4.48, 20.44], [-9.15, 7.36, 20.44], [-6.44, 3.37, 21.06], [-6.45, 0.51, 21.06], [-10.76, 5.88, 21.93], [-8.8, 1.96, 21.91], [-8.11, 7.87, 22.14], [-8.1, 3.95, 22.12], [-7.47, 5.9, 22.44], [-5.53, 1.92, 22.53], [-9.77, 4.35, 23.28], [-9.72, 7.4, 23.3], [-7.02, 3.47, 23.89], [-7.05, 0.54, 23.87], [-8.18, 5.83, 24.62], [-10.31, 1.95, 24.73], [-10.77, 7.8, 24.97], [-10.82, 4.01, 25.12], [-6.03, 5.93, 24.89], [-8.2, 2.02, 25.07], [-8.94, 4.12, 25.9], [-8.96, 7.59, 26.04], [-9.51, 7.71, 48.87], [-5.21, 5.71, 48.21], [-10.6, 5.89, 48.16], [-4.11, 7.83, 48.65], [-6.96, 1.84, 46.71], [-8.32, 7.75, 46.77], [-8.25, 3.82, 46.7], [-6.95, 5.79, 46.65], [-4.21, 7.74, 44.78], [-0.15, 5.78, 44.76], [-5.56, 5.8, 44.77], [-9.65, 7.78, 44.77], [-6.94, 5.8, 42.88], [-8.28, 3.81, 42.87], [-8.27, 7.75, 42.86], [-6.94, 1.82, 42.85], [-9.65, 7.73, 40.98], [-5.57, 5.78, 40.96], [-0.15, 5.78, 40.96], [-4.24, 7.78, 40.94], [-6.94, 1.86, 39.07], [-8.28, 7.76, 39.06], [-8.27, 3.81, 39.05], [-6.94, 5.76, 39.04], [-4.24, 7.73, 37.17], [-0.15, 5.78, 37.15], [-5.57, 5.78, 37.15], [-9.65, 7.78, 37.13], [-6.94, 5.8, 35.26], [-8.28, 3.81, 35.25], [-8.27, 7.75, 35.24], [-6.94, 1.82, 35.23], [-9.65, 7.73, 33.36], [-5.57, 5.78, 33.34], [-0.15, 5.78, 33.34], [-4.24, 7.78, 33.32], [-6.94, 1.86, 31.43], [-8.29, 7.77, 31.42], [-8.27, 3.81, 31.44], [-6.97, 5.78, 31.47], [-4.21, 7.74, 29.53], [-5.58, 1.83, 29.48], [-5.56, 5.81, 29.62], [-9.68, 7.77, 29.48], [-6.81, 5.84, 27.72], [-8.13, 3.84, 27.73], [-8.16, 7.74, 27.72], [-6.8, 1.72, 27.45], [-4.1, 3.76, 48.87], [-10.62, 1.76, 48.21], [-5.18, 1.95, 48.16], [-9.52, 3.88, 48.65], [-1.55, 5.78, 46.71], [-2.91, 3.81, 46.77], [-2.83, 7.76, 46.7], [-1.53, 1.84, 46.65], [-9.63, 3.8, 44.78], [-5.56, 1.83, 44.76], [-0.14, 1.85, 44.77], [-4.23, 3.84, 44.77], [-1.53, 1.86, 42.88], [-2.86, 7.76, 42.87], [-2.86, 3.81, 42.86], [-1.53, 5.76, 42.85], [-4.24, 3.79, 40.98], [-0.15, 1.84, 40.96], [-5.57, 1.84, 40.96], [-9.65, 3.83, 40.94], [-1.53, 5.8, 39.07], [-2.86, 3.81, 39.06], [-2.86, 7.75, 39.05], [-1.53, 1.82, 39.04], [-9.65, 3.79, 37.17], [-5.57, 1.84, 37.15], [-0.15, 1.84, 37.15], [-4.24, 3.83, 37.13], [-1.53, 1.86, 35.26], [-2.86, 7.76, 35.25], [-2.86, 3.81, 35.24], [-1.53, 5.76, 35.23], [-4.24, 3.79, 33.36], [-0.15, 1.84, 33.34], [-5.57, 1.84, 33.34], [-9.65, 3.83, 33.32], [-1.53, 5.81, 31.45], [-2.86, 3.81, 31.43], [-2.85, 7.77, 31.43], [-1.52, 1.83, 31.41], [-9.63, 3.8, 29.53], [-0.15, 5.77, 29.55], [-0.13, 1.85, 29.52], [-4.29, 3.83, 29.53], [-1.5, 1.95, 27.62], [-2.72, 7.6, 27.7], [-2.79, 4.0, 27.77], [-1.31, 5.67, 27.54]], "largest_force_eV_per_A": 0.015}, "run_times": ["structure search with the learned potential PET-MAD and D3 (236 atoms): 455 s on 16 vCPUs (AMD EPYC).", "r²SCAN+rVV10 potentials and edges of a bulk crystal in our DFT code, 2 runs (8 to 20 atoms): 5 to 13 s each on 16 vCPUs (AMD EPYC).", "HSE06 band edges of a bulk crystal in our DFT code (20 atoms): 14 s on 60 vCPUs (AMD EPYC).", "HSE06 band edges of a bulk crystal in our DFT code (8 atoms): 21 s on 16 vCPUs (AMD EPYC).", "r²SCAN+rVV10 relaxation of a slab in our DFT code, 3 runs (96 to 236 atoms): 63 to 1,070 s each on 16 vCPUs (AMD EPYC, Intel Xeon).", "r²SCAN+rVV10 single point of a slab in our DFT code, 3 runs (96 to 236 atoms): 48 to 478 s each on 16 vCPUs (AMD EPYC, Intel Xeon)."]}